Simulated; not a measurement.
{"series": "On a face-centred cubic metal's (111) face with an adatom, a metal atom takes 2 Cl and then 1 TMEDA", "what_changes": "the metal", "about": "These values are gathered from the members' own records, and the series may have further members that aren't given here. A pair of members is compared in the methods that have both. The methods disagree on it if two put it in opposite orders, each by more than any stated margin, and it's otherwise too close to tell if one is within that margin. Signs are counted likewise. A percentage is null where the mean size is within the margin. Agreement between methods doesn't show that they're right.", "quantities": [{"quantity": "the energy of the whole removal from this site, in eV", "methods_and_checks": ["A model of a step in thermal atomic layer etching. Materials and reagents are varied systematically, so this pair needn't be a known or workable etch. Each value is the energy of its equation's right side less the left, so a large positive one is a very unfavourable step. What isn't in square brackets is a gas. Each gas is the one written molecule, though some would condense or form dimers, as those of Al and Ga do strongly. Plane-wave PAW DFT, with no zero-point terms. Learned potentials proposed the structures, r²SCAN+rVV10 converged them, and any other method is a single point on those. RPBE has no dispersion term, so can put a state that dispersion binds, as it does a large adsorbed molecule, far too high. This sort of step hasn't been checked against measurements on surfaces."], "members": [{"member": "Cu", "note": "[surface] + 2 HCl + TMEDA → [flat surface] + CuCl₂(TMEDA) + H₂.", "r²SCAN+rVV10": -1.49, "rev-vdW-DF2": -1.11, "RPBE": -0.68}, {"member": "Ni", "note": "[surface] + 2 HCl + TMEDA → [flat surface] + NiCl₂(TMEDA) + H₂.", "r²SCAN+rVV10": -2.71, "rev-vdW-DF2": -1.68, "RPBE": -1.35}], "agreement": {"margin": 0.03, "all methods but RPBE": {"on_each_member's_sign": {"agree": 2, "disagree": 0}, "on_each_pair's_order": {"agree": 1, "disagree": 0}}, "all methods": {"on_each_member's_sign": {"agree": 2, "disagree": 0}, "on_each_pair's_order": {"agree": 1, "disagree": 0}}, "rev-vdW-DF2 against r²SCAN+rVV10": {"on_each_member's_sign": {"agree": 2, "disagree": 0}, "on_each_pair's_order": {"agree": 1, "disagree": 0}, "mean_difference": 0.705, "mean_absolute_difference_as_percent_of_the_mean_size": 33.6, "mean_absolute_difference_in_changes_between_members_as_percent_of_their_mean_size": 53.3}, "RPBE against r²SCAN+rVV10": {"on_each_member's_sign": {"agree": 2, "disagree": 0}, "on_each_pair's_order": {"agree": 1, "disagree": 0}, "mean_difference": 1.08, "mean_absolute_difference_as_percent_of_the_mean_size": 51.7, "mean_absolute_difference_in_changes_between_members_as_percent_of_their_mean_size": 45.1}}}, {"quantity": "the energy of the whole removal from the bulk crystal, in eV", "methods_and_checks": ["A model of a step in thermal atomic layer etching. Materials and reagents are varied systematically, so this pair needn't be a known or workable etch. Each value is the energy of its equation's right side less the left, so a large positive one is a very unfavourable step. What isn't in square brackets is a gas. Each gas is the one written molecule, though some would condense or form dimers, as those of Al and Ga do strongly. Plane-wave PAW DFT, with no zero-point terms. Learned potentials proposed the structures, r²SCAN+rVV10 converged them, and any other method is a single point on those. RPBE has no dispersion term, so can put a state that dispersion binds, as it does a large adsorbed molecule, far too high. This sort of step hasn't been checked against measurements on surfaces."], "members": [{"member": "Cu", "note": "[Cu's share of the crystal] + 2 HCl + TMEDA → CuCl₂(TMEDA) + H₂.", "r²SCAN+rVV10": -0.52, "rev-vdW-DF2": -0.29, "RPBE": 0.04}, {"member": "Ni", "note": "[Ni's share of the crystal] + 2 HCl + TMEDA → NiCl₂(TMEDA) + H₂.", "r²SCAN+rVV10": -1.4, "rev-vdW-DF2": -0.54, "RPBE": -0.35}], "agreement": {"margin": 0.03, "all methods but RPBE": {"on_each_member's_sign": {"agree": 2, "disagree": 0}, "on_each_pair's_order": {"agree": 1, "disagree": 0}}, "all methods": {"on_each_member's_sign": {"agree": 1, "disagree": 1}, "on_each_pair's_order": {"agree": 1, "disagree": 0}}, "rev-vdW-DF2 against r²SCAN+rVV10": {"on_each_member's_sign": {"agree": 2, "disagree": 0}, "on_each_pair's_order": {"agree": 1, "disagree": 0}, "mean_difference": 0.545, "mean_absolute_difference_as_percent_of_the_mean_size": 56.8, "mean_absolute_difference_in_changes_between_members_as_percent_of_their_mean_size": 71.6}, "RPBE against r²SCAN+rVV10": {"on_each_member's_sign": {"agree": 1, "disagree": 1}, "on_each_pair's_order": {"agree": 1, "disagree": 0}, "mean_difference": 0.805, "mean_absolute_difference_as_percent_of_the_mean_size": 83.9, "mean_absolute_difference_in_changes_between_members_as_percent_of_their_mean_size": 55.7}}}]}